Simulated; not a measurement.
{"property": "nucleation of a metal on a surface: a small cluster, flat against heaped", "metal": "Ti", "atoms": 2, "substrate": "bare GaN(10-10)", "series": ["Ti clusters on bare GaN(10-10), by the number of atoms", "Clusters of 2 atoms on bare GaN(10-10), by the metal", "Clusters of 2 Ti atoms, by the substrate"], "slab": "The slab was cut from the bulk crystal, with 4 bilayers and a bare, relaxed back. The lowest 2 are held. Its cell has 96 atoms.", "method": "Plane-wave PAW DFT, with a dipole correction, a 2×2 k-mesh and 0.03 eV of Gaussian smearing, from which the energies are extrapolated to none. r²SCAN+rVV10 (cutoff 510 eV) chose the structures. PBEsol (510 eV) and rev-vdW-DF2 (510 eV) relaxed those again wherever they give a value, with no wider search. All are on r²SCAN+rVV10's lattice. HSE06+D3(BJ) (510 eV) gives single points on r²SCAN+rVV10's structures. In the DFT code each final energy had a search for lower electronic states with collinear spins, which doesn't try every magnetic order. There is no spin–orbit, zero-point or thermal term, and no vibrations were calculated. The free atom is in each method's lowest state, which needn't be the real atom's.", "search": "The learned potentials PET-MAD-S v1.6.0 and PET-OMat-S v1.0.0 (with D3) and a third one relaxed 350 random, grown and altered starts, and any that split or came within 4.3 Å of its periodic image was dropped. r²SCAN+rVV10 at 450 eV on a 1×1 k-mesh shifted off Γ began to relax 12 of their low structures, and went on with 4, of which 2 had the full settings. A potential also chose some of the relaxations' steps, but every structure here ends on DFT's own forces (at most 0.06 eV/Å, or 0.08 in the other relaxed methods).", "definitions": "A cluster is heaped if an atom sits on top of others, or stands over 1.2 Å above one and clearly further from the slab, so an upright one counts. Any other is called flat, and can be tilted, puckered or even three-dimensional. Either may be a saddle. One under which a bond of the slab has parted counts apart, as reacted. Reactions, alloying and defects weren't searched for. But for their difference, the energies are of the lower of flat and heaped, and a positive binding is a gain.", "known_errors": "This method missed our own marks against measurements. In r²SCAN+rVV10, dimers' binding on metals had a median error of 47% (0.09 eV; always guessing the measured median gives 34%), too strong in 6 of 14, with the right sign in 10 of 11 changes over 0.1 eV. Lone atoms' binding, nearly all on metals, had a median error of 26% (0.53 eV; always guessing the measured median gives 15%), too strong in 21 of 26, with the right sign in 48 of 62 changes over 0.1 eV. Whether the flat cluster of six is the lower gave the observed wetting in 50 of 59 pairs, and wrongly said 'wets' in 9 and 'does not wet' in 0, while guessing that metals alone are wetted gets 50. No nitride, silica or passivated face was among these. A search of twice the effort from another seed, on 25 random pairs of this sort, ended over 0.1 eV lower for 8 of 129 structures and as much higher for 1 (by at most 1.2 eV, or 11% of that one's binding against free atoms). It found 6 forms that the first hadn't, and missed 3. With a denser mesh (and a metal one layer thicker) or a wider sheet, the binding per atom of 12 clusters of four against free atoms moved by at most 0.09 eV (2%). Heaped less flat moved by at most 0.11 eV (10% of its mean size), but for one case whose new search missed the lowest heap, by 2.0 eV.", "doubts": ["Some of these results are doubtful; see the notes after them."], "energies_eV": {"binding per atom, against lone adatoms": {"r²SCAN+rVV10": 0.16, "HSE06+D3(BJ)": 0.28}, "binding of the last atom, against a lone adatom": {"r²SCAN+rVV10": 0.33, "HSE06+D3(BJ)": 0.56}, "energy per atom over the bulk metal": {"r²SCAN+rVV10": 0.32}, "binding per atom, against free atoms": {"r²SCAN+rVV10": 4.56, "HSE06+D3(BJ)": 4.43}}, "agreement_on_the_sign": {"binding per atom, against lone adatoms": "all 2 methods agree"}, "changes_of_form": ["In PBEsol the flat cluster fell apart.", "In rev-vdW-DF2 the flat cluster fell apart."], "forms_not_found": {"heaped": "Of the heaped structures that r²SCAN+rVV10 followed, 1 became flat."}, "reacted_over_the_lowest_intact_in_r²SCAN+rVV10_eV": -0.84, "structures_in_r²SCAN+rVV10": {"surface_cell_ang": [[10.85, 0.0], [-4.94, 9.09]], "flat": {"shape": "a line", "raised_atoms": 0, "distances_between_neighbours_ang": [3.29], "each_atom's_nearest_in_the_slab_ang": ["N 1.95, N 1.96", "N 2.29, N 2.35, N 2.38, Ga 2.51, Ga 2.55, Ga 2.59"], "heights_over_the_clean_slab's_highest_atom_but_H_ang": [1.29, 1.19], "largest_move_of_a_slab_atom_but_H_ang": 0.48, "bader_charge_e": 2.58, "atoms'_Hirshfeld_moments_muB": [1.0, 1.6], "moment_of_the_cell_muB": 2.0, "highest_filled_and_lowest_empty_level_on_the_mesh_from_the_vacuum_eV": [-3.71, -3.33], "binding_within_the_cluster_lifted_off_and_frozen_eV": 1.0, "binding_of_that_frozen_cluster_to_the_slab_eV": 8.11, "distance_to_its_periodic_image_ang": 7.1, "atoms_from_its_middle_ang": ["Ti -0.79 1.44 0.05", "Ti 0.79 -1.44 -0.05"], "nearest_slab_atoms_ang": ["N 0.28 2.49 -1.19", "N -2.31 1.11 -1.15", "N 2.71 -1.98 -1.19", "N 0.27 -0.59 -2.18", "N 0.12 -3.41 -1.21", "Ga 1.22 -2.27 -2.38", "Ga 1.41 0.80 -1.11", "Ga -1.35 2.41 -2.28", "Ga -1.49 -0.78 -1.07"]}, "reacted": {"shape": "a line", "distances_between_neighbours_ang": [3.19], "each_atom's_nearest_in_the_slab_ang": ["N 1.86, N 1.86, N 2.01", "N 1.86, N 1.86, N 2.01"], "heights_over_the_clean_slab's_highest_atom_but_H_ang": [0.43, 0.42], "slab_bonds_parted": {"Ga–Ga": 10, "Ga–N": 3}, "largest_move_of_a_slab_atom_but_H_ang": 2.18, "bader_charge_e": 3.59, "atoms'_Hirshfeld_moments_muB": [-0.2, -0.2], "moment_of_the_cell_muB": 0.0, "work_function_eV": 3.55, "distance_to_its_periodic_image_ang": 8.2, "atoms_from_its_middle_ang": ["Ti 1.40 0.76 0.01", "Ti -1.40 -0.76 -0.01"], "nearest_slab_atoms_ang": ["N -3.16 -0.33 -0.43", "N 1.99 2.47 -0.43", "N 2.11 -0.37 -1.29", "N -0.84 -1.98 -1.30", "N -0.54 1.00 -0.46", "Ga -2.33 1.14 -1.38", "Ga 0.32 2.57 -1.38", "Ga -2.19 -3.20 0.18", "Ga 3.89 0.10 0.21", "Ga 1.03 -1.89 0.75", "Ga -1.10 -1.32 -3.11", "Ga 1.70 0.20 -3.11"]}}, "states_in_HSE06+D3(BJ)": {"flat": {"moment_of_the_cell_muB": 2.0, "highest_filled_and_lowest_empty_level_on_the_mesh_from_the_vacuum_eV": [-4.06, -2.86]}, "clean slab": {"band_edges_from_the_vacuum_on_a_2x2_mesh_through_Gamma_eV": [-6.27, -3.46]}}, "lone_adatom": {"binding_against_the_free_atom_eV": {"r²SCAN+rVV10": 4.39, "PBEsol": 4.96, "rev-vdW-DF2": 4.86, "HSE06+D3(BJ)": 4.15}, "in_r²SCAN+rVV10": {"each_atom's_nearest_in_the_slab_ang": ["N 1.87, N 2.01"], "heights_over_the_clean_slab's_highest_atom_but_H_ang": [1.3], "largest_move_of_a_slab_atom_but_H_ang": 0.61, "bader_charge_e": 1.32, "atoms'_Hirshfeld_moments_muB": [1.1], "moment_of_the_cell_muB": 2.0, "highest_filled_and_lowest_empty_level_on_the_mesh_from_the_vacuum_eV": [-4.19, -3.47]}}, "free_atom's_unpaired_electrons": {"r²SCAN+rVV10": 4.0, "PBEsol": 4.0, "rev-vdW-DF2": 3.5, "HSE06+D3(BJ)": 2.0}, "bulk_metal_cohesive_energy_eV": {"r²SCAN+rVV10": 4.88, "PBEsol": 5.82, "rev-vdW-DF2": 5.38}, "clean_slab_in_r²SCAN+rVV10": {"band_edges_from_the_vacuum_on_a_2x2_mesh_through_Gamma_eV": [-5.87, -3.91]}, "notes_on_the_results": {"doubts": ["The lone adatom is only metastable. A separate search found one that stretches or opens a bond of the surface, and is more strongly bound by 1.34 eV in PBEsol (21% of its binding) and 1.65 eV in r²SCAN+rVV10 (27% of its binding).", "With 2 Ti a reacted structure lies lower in r²SCAN+rVV10, so the intact ones that the energies use are only metastable."]}, "run_times": ["relaxations with a learned potential, and not DFT, 5 runs (97 to 98 atoms): 1 to 12 s each on one shared H100.", "search for a cluster's structures on the learned potential PET-MAD-S v1.6.0, 2 runs (97 to 98 atoms): 331 to 681 s each on 8 vCPUs (AMD EPYC).", "search for a cluster's structures on the learned potential PET-OMat-S v1.0.0, 2 runs (97 to 98 atoms): 280 to 473 s each on 8 vCPUs (AMD EPYC, Intel Xeon).", "r²SCAN+rVV10 points of a first look at a cluster, in the DFT code, 10 runs (97 to 98 atoms): 158 to 339 s each on 8 vCPUs (AMD EPYC 9755).", "r²SCAN+rVV10 points of a first look at a cluster (first steps chosen on PET-MAD-S v1.6.0, corrected to them), in the DFT code, 3 runs (97 to 98 atoms): 231 to 280 s each on 8 vCPUs (AMD EPYC 9755).", "r²SCAN+rVV10 points of a first look at a cluster (first steps chosen on PET-OMat-S v1.0.0, corrected to them), in the DFT code, 7 runs (97 to 98 atoms): 188 to 411 s each on 8 vCPUs (AMD EPYC 9755).", "r²SCAN+rVV10 points that relax a cluster, in the DFT code, 3 runs (97 to 98 atoms): 15 to 19 s each on one H100.", "r²SCAN+rVV10 points that relax a cluster (first steps chosen on PET-MAD-S v1.6.0, corrected to them), in the DFT code, 2 runs (97 to 98 atoms): 30 to 52 s each on one H100.", "r²SCAN+rVV10 points that relax a cluster (first steps chosen on PET-OMat-S v1.0.0, corrected to them), in the DFT code, 2 runs (97 to 98 atoms): 26 to 40 s each on one H100.", "r²SCAN+rVV10 points that relax a cluster, with the search for lower states, in the DFT code, 2 runs (97 to 98 atoms): 26 to 31 s each on one H100.", "r²SCAN+rVV10 points that relax a cluster, with the search for lower states (first steps chosen on PET-OMat-S v1.0.0, corrected to them), in the DFT code (98 atoms): 51 s on one H100.", "PBEsol points that relax a cluster, with the search for lower states, in the DFT code (98 atoms): 51 s on one H100.", "rev-vdW-DF2 points that relax a cluster, with the search for lower states, in the DFT code (98 atoms): 49 s on one H100.", "HSE06+D3(BJ) single point of a cluster on its slab, with the search for lower states, in the DFT code, 2 runs (97 to 98 atoms): 66 to 72 s each on one H100.", "r²SCAN+rVV10 single points of a cluster lifted off its slab, with the search for lower states, in the DFT code (2 atoms): 29 s on one H100.", "r²SCAN+rVV10 relaxation of a clean slab (96 atoms): 117 s on 16 vCPUs (AMD EPYC).", "test of whether clusters break a slab's bonds, on the learned potential PET-MAD-S v1.6.0 (100 atoms): 184 s on 4 vCPUs (Intel Xeon).", "test of whether clusters break a slab's bonds, on the learned potential PET-OMat-S v1.0.0 (100 atoms): 130 s on 4 vCPUs (Intel Xeon).", "drawing of a cluster's random starts, 14 runs (97 to 102 atoms): 2 to 5 s each on 4 vCPUs (AMD EPYC, Intel Xeon).", "r²SCAN+rVV10 points that relax a cluster, with the search for lower states (first steps chosen on PET-MAD-S v1.6.0, corrected to them), in the DFT code (97 atoms): 65 s on one H100.", "PBEsol relaxation of a clean slab, 2 runs (96 atoms): 19 to 77 s each on 16 vCPUs (AMD EPYC).", "PBEsol points that relax a cluster, with the search for lower states (first steps chosen on PET-MAD-S v1.6.0, corrected to them), in the DFT code (97 atoms): 38 s on one H100.", "rev-vdW-DF2 relaxation of a clean slab, 2 runs (96 atoms): 31 to 127 s each on 16 vCPUs (AMD EPYC).", "rev-vdW-DF2 points that relax a cluster, with the search for lower states (first steps chosen on PET-MAD-S v1.6.0, corrected to them), in the DFT code (97 atoms): 35 s on one H100.", "r²SCAN+rVV10 single point of a clean slab, with the search for lower states, in the DFT code (96 atoms): 79 s on 16 vCPUs (AMD EPYC).", "r²SCAN+rVV10 states of a free atom in the DFT code (1 atoms): 75 s on 8 vCPUs (AMD EPYC).", "r²SCAN+rVV10 relaxation of a bulk metal in the DFT code (2 atoms): 17 s on 8 vCPUs (AMD EPYC).", "r²SCAN+rVV10 single point of a clean slab, for its band edges, in the DFT code (96 atoms): 9 s on one H200.", "PBEsol single point of a clean slab, with the search for lower states, in the DFT code (96 atoms): 59 s on 16 vCPUs (AMD EPYC).", "PBEsol states of a free atom in the DFT code (1 atoms): 69 s on 8 vCPUs (AMD EPYC).", "PBEsol relaxation of a bulk metal in the DFT code (2 atoms): 9 s on 8 vCPUs (AMD EPYC).", "rev-vdW-DF2 single point of a clean slab, with the search for lower states, in the DFT code (96 atoms): 70 s on 16 vCPUs (AMD EPYC).", "rev-vdW-DF2 states of a free atom in the DFT code (1 atoms): 124 s on 8 vCPUs (AMD EPYC).", "rev-vdW-DF2 relaxation of a bulk metal in the DFT code (2 atoms): 12 s on 8 vCPUs (AMD EPYC).", "HSE06+D3(BJ) single point of a clean slab, with the search for lower states, in the DFT code (96 atoms): 40 s on one H100.", "HSE06+D3(BJ) states of a free atom in the DFT code (1 atoms): 41 s on 8 vCPUs (AMD EPYC).", "HSE06+D3(BJ) single point of a clean slab, for its band edges, in the DFT code (96 atoms): 11 s on one H100."]}